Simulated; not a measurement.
{"capacitor": "A film of polar (Pca2₁) Hf₀.₅Zr₀.₅O₂ (001), 8 cation planes thick, at the polar bulk's lattice, between W(110) electrodes, polarised upwards, with one O moved from the film's outermost layer into the electrode at the top face", "model": "It's a periodic stack at 0 K, which starts as one domain with abrupt, coherent interfaces, though the search may move their outermost anions. One slab of the electrode joins the film's top to the next image's bottom, which shorts the capacitor. The cell's area is 79.2 Å², each plane has 6 of the film's cations, and the electrodes are strained onto it. The alloy is one ordered arrangement, with the same composition in every layer, so its gap can differ from a random alloy's. Unless a change is named, the film starts stoichiometric, with each face ending in half of a plane of O, one for each outermost cation. Polarisation is counted from the cubic fluorite's, with every O kept between its two planes of cations.", "method": "Plane-wave PAW DFT in VASP 6.6.1 at 520 eV, with 2 irreducible k-points, Gaussian smearing of 0.15 eV and no spin. For each face the learned potential PET-MAD proposed structures, from a basin-hopping search of the registry and the outermost atoms' places, at one orientation of the electrode. Where it found several low ones, they were ranked by three DFT steps each, in a film of 6 cation planes whose middle was held as in the bulk. The whole stack's atoms and its third cell vector were then relaxed in r²SCAN+rVV10, with PET-MAD proposing the steps. Every other method is a single point on that structure. In that relaxed stack PET-MAD tried 18 anions to take and 24 places for the atom. After three DFT steps its best starts had 0.00 eV and 0.00 eV over the one that was relaxed in r²SCAN+rVV10, as a neutral cell. The defect repeats every 79 Å² (1.3×10¹⁴ cm⁻²), with its nearest image 5.2 Å away. A defect can trade electrons with the electrodes, and a charged one is then a sheet of charge, which can cost more than a dilute one would. No atom enters or leaves the cell. Where atoms took each other's sites, the defect is given where it ended. The emptied site is carried with the cation planes beside it. The bands' shifts are those of the electrostatic potential at the cations. A barrier is the distance from the Fermi level to the film's band edge, extrapolated to its outermost cations along the straight line of the electrostatic potential at its middle's atoms, whose slope is the field. In a polar (001) fluorite that line is fitted with a tail from each face, which falls to 31% a plane, so its field is the one that the middle would have without the faces' distortions. r²SCAN+rVV10's edges are those of a crystal that repeats the film's middle, on a Γ-centred mesh and without spin–orbit coupling. A layer's offset is null where it lacks a fifth or more of the bulk's anions. The outermost layer has the O on both sides of the outermost cations.", "known_errors": "Against measurements of which electrode takes more oxygen from Hf₀.₅Zr₀.₅O₂, three of four pairs are in the right order, which just misses our mark. TiN rightly comes before RuO₂, Mo and Pt, but W wrongly comes after Pt, by 0.3 eV (9%). Faces of nearly the same energy can have very different barriers, and the search can miss a lower one. Between HfO₂, Hf₀.₅Zr₀.₅O₂ and ZrO₂ on one electrode, beyond the usual shift between those films, 30% of the barriers differed by over 0.25 eV (14% of their mean), and the worst by 2.5 eV, which can reverse the change on switching. So such a difference may come from the face that was found, and not from the film or electrode.", "numerical_checks": "The relaxation took 6 DFT points, and left a largest force of 0.029 eV/Å. A single point with spin ended with no moment over 0.05 µB.", "the_film's_bulk": {"lattice": "stress-free", "atoms_in_its_cell": 12, "that_cell's_r²SCAN+rVV10_edges_A": [5.245, 5.035, 5.057], "angles_deg": [90.0, 90.0, 90.0], "gaps_eV": {"r²SCAN+rVV10": 4.59, "PBEsol": 4.03, "LDA": 3.97, "RPBE": 4.14, "TASK": 5.33, "HSE06": 5.75}, "the_polar_phase's_r²SCAN+rVV10_polarisation_across_the_film_uC_per_cm2": 54.7, "its_PBEsol_optical_permittivity": 5.22}, "the_electrodes": {"crystal": "bcc W", "face": "W(110)", "r²SCAN+rVV10_bulk_a_b_c_A": [3.153, 3.153, 3.153], "principal_strains_to_fit_the_film_percent": [2.1, 0.3], "atomic_planes": 5, "atoms_in_its_first_plane": {"W": 11}}, "energy_to_make_it_eV": {"r²SCAN+rVV10": 3.31, "PBEsol": 3.02, "LDA": 2.88, "RPBE": 3.34, "the_methods_agree_in_sign": "yes", "PBEsol_on_a_finer_k-mesh": 3.03}, "without_the_defect": {"outcome": "It stays polar, with 107% of the bulk's polarisation across its middle.", "r²SCAN+rVV10_barriers_at_the_bottom_and_top_eV": {"for_electrons": [1.56, 2.04], "for_holes": [3.06, 2.58]}, "r²SCAN+rVV10_upward_field_MV_per_cm": 2.7}, "r²SCAN+rVV10_surroundings": {"the_emptied_site": {"height_above_the_bottom_cation_plane_A": 18.01, "its_nearest_atoms_before_A": "W 2.03; Hf 2.03; Zr 2.11; O 2.51; O 2.57; O 2.82; O 2.90", "and_after_A": "Hf 2.07; O 2.08; W 2.11; Zr 2.12; O 2.46; O 2.83; O 2.84"}, "the_moved_or_added_atom": {"height_above_the_bottom_cation_plane_A": 21.27, "its_nearest_atoms_A": "W 1.97; W 2.02; W 2.09; W 2.09; W 2.58; W 2.73", "Bader_charge_e": -1.18, "depth_past_the_electrode's_first_plane_of_metal_A": 1.18}, "electrons_that_the_electrode's_own_atoms_gain_at_the_bottom_and_top_by_Bader": [-0.03, -0.39], "cation_planes_from_the_bottom": {"height_A": [0.0, 2.5, 5.03, 7.56, 10.08, 12.6, 15.12, 17.59], "cations'_offset_above_their_layer's_anions_A": [null, 0.29, 0.3, 0.3, 0.31, 0.31, 0.31, null], "that_offset_in_the_bulk_A": [0.29, 0.29, 0.29, 0.29, 0.29, 0.29, 0.29, 0.29], "states_at_the_Fermi_level_per_eV_and_cation": [0.1, 0.0054, 0.00029, 2.2e-05, 4.3e-05, 0.00055, 0.0074, 0.17], "cations'_mean_Bader_charge_e": [2.45, 2.67, 2.67, 2.67, 2.67, 2.67, 2.66, 2.21], "that_offset_without_the_defect_A": [null, 0.29, 0.31, 0.31, 0.31, 0.32, 0.32, null], "the_defect's_shift_of_the_bands_against_the_Fermi_level_eV": [-0.02, -0.04, -0.05, -0.07, -0.09, -0.11, -0.15, -0.04]}}, "r²SCAN+rVV10_structure": {"formula": "O96Hf24Zr24W55", "cell_A": [[5.245, 0.0, 0.0], [0.005, 15.105, 0.0], [-0.194, 3.548, 31.754]], "only_these_atoms_are_printed": "those within 4.5 Å of the defect", "the_emptied_site_x_y_z_A": [0.78, 5.69, 18.01], "atoms_x_y_z_A": "Hf 5.08 4.85 15.10; Zr 2.45 7.62 15.15; O 3.37 5.88 15.61; O 0.82 6.45 16.07; O 3.92 8.65 16.41; O 1.33 3.90 16.42; O 3.94 3.56 16.44; O 1.28 8.94 16.50; Hf 0.21 12.70 17.55; Hf 5.23 7.55 17.56; Zr 2.72 4.93 17.59; Hf 0.13 2.70 17.68; O 4.81 10.74 17.71; O 2.19 12.08 17.80; O 3.40 6.77 18.02; O 1.55 1.30 18.46; W 5.00 10.46 19.66; W 2.38 12.41 19.86; W 3.29 6.68 20.06; W 0.90 5.28 20.07; W 3.83 3.94 20.15; W 4.55 13.63 20.16; W 1.50 2.62 20.18; W 1.70 14.99 20.18; W 2.80 9.40 20.25; W 0.45 8.01 20.26; O 0.23 11.48 21.27; W 3.66 11.50 22.30; W 3.26 14.28 22.36; W 1.33 10.10 22.37; W 0.41 0.55 22.38; W 4.19 8.69 22.38; W 0.95 12.98 22.42; W 2.32 12.19 24.55; W 4.71 13.56 24.56; W 5.16 10.81 24.57"}, "run_times": ["r²SCAN+rVV10 relaxation of the film's bulk crystal in VASP (12 atoms): 974 s on 32 vCPUs (AMD EPYC).", "r²SCAN+rVV10, PBEsol, LDA, RPBE, TASK band edges of the film's bulk crystal in VASP (12 atoms): 110 s on 32 vCPUs (AMD EPYC).", "HSE06 band edges of the film's bulk crystal in VASP (12 atoms): 2,856 s on 32 vCPUs (AMD EPYC).", "r²SCAN+rVV10 Berry phases and PBEsol optical permittivity of the film's bulk crystal in VASP (12 atoms): 1,084 s on 32 vCPUs (AMD EPYC).", "r²SCAN+rVV10 relaxation of an electrode's bulk crystal in VASP (2 atoms): 181 s on 16 vCPUs (AMD EPYC).", "search for an interface's structure with the learned potential PET-MAD, 2 runs (127 atoms): 578 to 656 s each on 32 vCPUs (Intel Xeon).", "first relaxation of a capacitor with the learned potential PET-MAD, 8 runs (163 to 199 atoms): 20 to 67 s each on 8 vCPUs (AMD EPYC).", "r²SCAN+rVV10 relaxation of a capacitor in VASP, with steps from PET-MAD, 11 runs (163 to 199 atoms): 1,349 to 3,618 s each on 32 vCPUs (AMD EPYC, Intel Xeon).", "search for a defect's site with the learned potential PET-MAD, 2 runs (199 atoms): 420 to 434 s each on 32 vCPUs (AMD EPYC, Intel Xeon).", "r²SCAN+rVV10 single point of a capacitor in VASP, with Bader charges by critic2, 2 runs (199 atoms): 921 to 2,313 s each on 32 vCPUs (AMD EPYC, Intel Xeon).", "PBEsol, LDA, RPBE single points of a capacitor in VASP, 2 runs (199 atoms): 1,383 to 1,621 s each on 32 vCPUs (AMD EPYC).", "PBEsol single point of a capacitor in VASP, 2 runs (199 atoms): 1,450 to 2,415 s each on 32 vCPUs (AMD EPYC).", "r²SCAN+rVV10 single point of a capacitor with spin in VASP, 2 runs (199 atoms): 2,469 to 3,968 s each on 32 vCPUs (AMD EPYC).", "tighter r²SCAN+rVV10 single point of a capacitor with spin in VASP (199 atoms): 4,264 s on 32 vCPUs (AMD EPYC).", "TASK single point of a capacitor in VASP (199 atoms): 2,053 s on 32 vCPUs (AMD EPYC).", "r²SCAN+rVV10 band edges and Berry phase of a crystal that repeats the film's middle in VASP (12 atoms): 81 s on 32 vCPUs (AMD EPYC)."]}